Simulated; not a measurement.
{"formula": "Mg3MoN3", "space_group": "Cmcm", "property": "orbital make-up of the electronic states", "method": {"name": "r²SCAN, with Löwdin's projections of the states", "program": "our DFT code", "known_error": "In our tests on 61 crystals, our DFT code and VASP agreed within 0.05 eV on a centre and 1 point on a share nine times in ten, but another choice of orbitals often changes a share by 10 to 60% of itself, and typically moves a centre by 0.1 eV, or by 0.3 for an early metal's d and 0.7 for a metal's p."}, "notes": ["Our DFT code projects the states on free atoms' orbitals, made orthogonal by Löwdin's method, and our own script averages over energy, so counts and shares are approximate.", "A shell's centre is the mean energy of the middle 80% of its filled states, over all its element's atoms, and its marks are the means around their 10% and 90% points. Its count includes its share of the bonds, so a formally empty shell has one too.", "What a shell has below the lowest energy that is counted, as in the 2s bands of N, O and F, is left out, so its count can be short.", "Energies are from the valence-band top, and states are counted down to −12 eV. A shell may have gaps between its marks, so its centre is a mean and needn't be a level. Weight in a distant band can pull a mark far out, and the centre too.", "The shares of the highest filled and the lowest empty state are means over any states that are degenerate with them. Those within 0.3 eV can differ, since a flatter band nearby can outweigh that state.", "The remaining notes are on the crystal's structure and ground state.", "r²SCAN can choose the wrong magnetic order, or give one to a crystal that really has none."], "caution": "Some of these results are doubtful; see the notes after them.", "structure": {"cell": {"a": 8.281, "b": 9.067, "c": 4.449}, "sites": [["Mg", "4c", 0, 0.1077, 0.25], ["Mg", "8g", 0.24, 0.3799, 0.25], ["Mo", "4c", 0, 0.6603, 0.25], ["N", "4c", 0, 0.8719, 0.25], ["N", "8g", 0.2275, 0.6198, 0.25]], "relaxed_in": "r²SCAN", "starting_structure": "a guess, made by putting other elements into a known structure and scaling its cell"}, "values": {"filled_shells": {"Mo 4d": {"electrons_per_atom": 4.6, "centre_eV": -3.63, "lower_mark_eV": -6.2, "upper_mark_eV": -0.5}, "N 2p": {"electrons_per_atom": 4.6, "centre_eV": -3.98, "lower_mark_eV": -6.1, "upper_mark_eV": -2.0}}, "shares_within_0.3_eV_of_the_valence_band_top_percent": {"Mo 4d": 60, "N 2p": 28, "the rest": 11}, "shares_within_0.3_eV_of_the_conduction_band_bottom_percent": {"Mo 4d": 38, "N 2p": 20, "the rest": 42}, "shares_of_the_highest_filled_state_percent": {"Mo 4d": 63, "N 2p": 23, "the rest": 14}, "shares_of_the_lowest_empty_state_percent": {"N 2p": 26, "Mo 4d": 17, "the rest": 57}}, "ground_state": {"method": "r²SCAN", "program": "our DFT code", "energy_above_hull_meV_per_atom": 217, "magnetic_order": "antiferromagnetic"}, "notes_on_the_results": {"notes": ["The rest of the states lies in shells that aren't named, such as most elements' outer s, or in no orbital, as between the atoms. At the conduction-band bottom it is so large that the named shells are a poor description. Most metals' empty p shells aren't projected on, so their neighbours' counts and shares take in part of that weight.", "The remaining notes are on the crystal's structure and ground state.", "Calculated moments can open a gap as narrow as this crystal's in one that is really a metal, as r²SCAN's do in TaSe₂, though a real gap may also be wider."]}, "run_times": {"this_property": ["Our DFT code, r²SCAN single point with density of states (14 atoms, 175 k-points, 1,053-point k-mesh for the density of states, spin-polarised): 68 s on 16 vCPUs (AMD EPYC)."]}}